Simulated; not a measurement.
{"formula": "Cu11Al9", "space_group": "C2/m", "property": "orbital make-up of the electronic states", "method": {"name": "r²SCAN, with Löwdin's projections of the states", "program": "our DFT code", "known_error": "In our tests on 61 crystals, our DFT code and VASP agreed within 0.05 eV on a centre and 1 point on a share nine times in ten, but another choice of orbitals often changes a share by 10 to 60% of itself, and typically moves a centre by 0.1 eV, or by 0.3 for an early metal's d and 0.7 for a metal's p."}, "notes": ["Our DFT code projects the states on free atoms' orbitals, made orthogonal by Löwdin's method, and our own script averages over energy, so counts and shares are approximate.", "A shell's centre is the mean energy of the middle 80% of its filled states, over all its element's atoms, and its marks are the means around their 10% and 90% points. Its count includes its share of the bonds, so a formally empty shell has one too.", "Energies are from the Fermi level, and states are counted down to −12 eV, or −17 for Al 3p. A shell may have gaps between its marks, so its centre is a mean and needn't be a level. Weight in a distant band can pull a mark far out, and the centre too.", "Densities of states are of both spins, and are converged to about 5%, except beside narrow peaks and in dips. Those at the Fermi level are averaged over about 0.1 eV, so beside a steep edge they take in its tail.", "The rest of the states lies in shells that aren't named, such as most elements' outer s, or in no orbital, as between the atoms. Most metals' empty p shells aren't projected on, so their neighbours' counts and shares take in part of that weight."], "structure": {"cell": {"a": 11.956, "b": 4.051, "c": 11.927, "beta": 110.52}, "sites": [["Cu", "2a", 0, 0, 0], ["Cu", "4i", 0.0276, 0, 0.6363], ["Cu", "4i", 0.1134, 0, 0.8701], ["Cu", "4i", 0.2506, 0, 0.7495], ["Cu", "4i", 0.3892, 0, 0.6323], ["Cu", "4i", 0.4753, 0, 0.8652], ["Al", "2d", 0, 0.5, 0.5], ["Al", "4i", 0.124, 0, 0.2415], ["Al", "4i", 0.1755, 0, 0.5184], ["Al", "4i", 0.329, 0, 0.9789], ["Al", "4i", 0.3685, 0, 0.2453]], "relaxed_in": "r²SCAN", "starting_structure": "a guess, made by putting other elements into another crystal's structure, and relaxing or resizing it with learned potentials"}, "values": {"filled_shells": {"Cu 3d": {"electrons_per_atom": 9.7, "centre_eV": -3.97, "lower_mark_eV": -5.2, "upper_mark_eV": -2.7}, "Al 3p": {"electrons_per_atom": 2.5, "centre_eV": -3.95, "lower_mark_eV": -8.1, "upper_mark_eV": -0.8}}, "states_at_the_fermi_level_per_eV_per_atom": 0.22, "mean_states_per_eV_per_atom_in_ranges_from_the_fermi_level": {"−1.5 to 0 eV": 0.29, "−0.3 to 0 eV": 0.23, "0 to 0.3 eV": 0.21, "0 to 1.5 eV": 0.2}, "shares_at_the_fermi_level_percent": {"Al 3p": 55, "Cu 3d": 18, "the rest": 27}, "states_at_the_fermi_level_per_eV_per_atom_of_its_element": {"Cu 3d": 0.072, "Al 3p": 0.27}}, "ground_state": {"method": "r²SCAN", "program": "our DFT code", "energy_above_hull_meV_per_atom": 6, "magnetic_order": "none"}, "notes_on_the_results": {"notes": ["Within 1.5 eV of the Fermi level the density of states, per eV and atom and averaged over about 0.1 eV, is highest (0.39) at the lower end of that range. Within 1.5 eV of the Fermi level it is lowest (0.19) at +0.85 eV."]}, "run_times": {"this_property": ["Our DFT code, r²SCAN single point with density of states (20 atoms, 10×10×10 k-mesh, 18×18×18 k-mesh for the density of states): 6.7 min on 16 vCPUs (Intel Xeon)."]}}